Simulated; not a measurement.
{"formula": "Ca2Ag6Al3", "space_group": "R-3c", "property": "orbital make-up of the electronic states", "method": {"name": "r²SCAN, with Löwdin's projections of the states", "program": "our DFT code", "known_error": "In our tests on 61 crystals, our DFT code and VASP agreed within 0.05 eV on a centre and 1 point on a share nine times in ten, but another choice of orbitals often changes a share by 10 to 60% of itself, and typically moves a centre by 0.1 eV, or by 0.3 for an early metal's d and 0.7 for a metal's p."}, "notes": ["Our DFT code projects the states on free atoms' orbitals, made orthogonal by Löwdin's method, and our own script averages over energy, so counts and shares are approximate.", "A shell's centre is the mean energy of the middle 80% of its filled states, over all its element's atoms, and its marks are the means around their 10% and 90% points. Its count includes its share of the bonds, so a formally empty shell has one too.", "Energies are from the Fermi level, and states are counted down to −12 eV, or −17 for Al 3p. A shell may have gaps between its marks, so its centre is a mean and needn't be a level. Weight in a distant band can pull a mark far out, and the centre too.", "Densities of states are of both spins, and are converged to about 5%, except beside narrow peaks and in dips. Those at the Fermi level are averaged over about 0.1 eV, so beside a steep edge they take in its tail.", "The rest of the states lies in shells that aren't named, such as most elements' outer s, or in no orbital, as between the atoms. Most metals' empty p shells aren't projected on, so their neighbours' counts and shares take in part of that weight.", "The empty d shell of Ca is projected on for the shares, and not for the counts.", "The d shell of Ca is wide enough to take in part of the neighbours' states, so its weight at the Fermi level can be too high."], "structure": {"cell": {"a": 8.326, "c": 22.137}, "sites": [["Ca", "12c", 0, 0, 0.0911], ["Ag", "36f", 0.015, 0.3687, 0.3493], ["Al", "18e", 0.1932, 0, 0.25]], "relaxed_in": "r²SCAN", "starting_structure": "a guess, made by putting other elements into another crystal's structure, and relaxing or resizing it with learned potentials"}, "values": {"filled_shells": {"Ag 4d": {"electrons_per_atom": 9.8, "centre_eV": -5.27, "lower_mark_eV": -6.2, "upper_mark_eV": -4.2}, "Al 3p": {"electrons_per_atom": 2.8, "centre_eV": -2.92, "lower_mark_eV": -6.5, "upper_mark_eV": -0.4}}, "states_at_the_fermi_level_per_eV_per_atom": 0.4, "mean_states_per_eV_per_atom_in_ranges_from_the_fermi_level": {"−1.5 to 0 eV": 0.36, "−0.3 to 0 eV": 0.4, "0 to 0.3 eV": 0.29, "0 to 1.5 eV": 0.35}, "shares_at_the_fermi_level_percent": {"Al 3p": 42, "Ca 3d": 19, "Ag 4d": 6, "the rest": 34}, "states_at_the_fermi_level_per_eV_per_atom_of_its_element": {"Ca 3d": 0.4, "Ag 4d": 0.045, "Al 3p": 0.61}}, "ground_state": {"method": "r²SCAN", "program": "our DFT code", "energy_above_hull_meV_per_atom": 0, "magnetic_order": "none"}, "notes_on_the_results": {"notes": ["Within 1.5 eV of the Fermi level the density of states, per eV and atom and averaged over about 0.1 eV, is highest (0.51) at +0.90 eV. It stays above half of that from +0.53 to +1.38 eV. Within 1.5 eV of the Fermi level it is lowest (0.23) at +0.25 eV."]}, "run_times": {"this_property": ["Our DFT code, r²SCAN single point with density of states, 2 runs (22 atoms, 5×5×5 k-mesh, 10×10×10 k-mesh for the density of states): 2.0 to 2.2 min each on 16 vCPUs (Intel Xeon).", "Of these, the runs added for the analysis of the shells (methods run: r²SCAN) used 35 vCPU-minutes.", "Of these, the runs added for the analysis of the Fermi level (methods run: r²SCAN) used 33 vCPU-minutes.", "A calculation may also rest on runs that weren't added for it."]}}